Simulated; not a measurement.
{"material": "Pm-3n Nb₃Pt(111) on P6₃/mmc BN(0001)", "family": "metals on semiconductors and insulators", "design": {"substrate": "BN", "film": "Nb3Pt", "fit": 1}, "method": "One abrupt interface between two stoichiometric slabs in vacuum, at 0 K, with the film strained to the substrate. Indices are on the axes of each space group's standard setting. Each crystal was relaxed beforehand in r²SCAN+rVV10 in VASP. The learned potential PET-MAD ranked its faces and endings, and with D3 chose the arrangement, and but for magnetic metals and some other magnets set the film's thinning and inner displacements and each slab's far face, which DFT holds as they are. r²SCAN+rVV10 in our DFT code (PAW, 480 eV, dipole correction) relaxed up to 6 Å on each side of the interface, and the same atoms of each slab alone, for up to three pairs of endings. The values are those of the pair with the highest work of separation less the cost of its two cuts, which is the potential's less what the bare slabs gain in DFT. Band edges are those of the unstrained bulk crystals in HSE06, plus any spin–orbit shift from r²SCAN in VASP, lined up by the atoms' potentials in each slab's middle, and followed to the interface along any field there.", "check_against_measurements": {"summary": "The barriers were compared with published measurements on 249 pairs, whatever face was measured and with a pair's two barriers related by its measured gap, and were 0.45 eV off for electrons and 0.53 for holes (root mean square), with the largest misses on wide gaps. Their differences between two substrates under one metal beat predicting none, though for electrons only narrowly without the gaps of over 5 eV, but those between two metals on one substrate didn't: they were 0.44 eV off against 0.38, though 70% of those measured at 0.2 eV or more had the right sign. The works were compared with those of 62 pairs, mostly from liquid drops on ceramics or glass and then raised by 28% (the median by which the solid metals' calculated surface energies exceed their liquids' measured surface tensions), and were 0.76 J/m² too high on average, most of all on nitrides, SiC and diamond, and their differences were worse than predicting none (1.04 against 0.54 J/m²). The dipole is unchecked. Where two metals' barriers were calculated to differ by 0.65 eV or more, the measured difference was typically a third of that, so a ranking of metals is the calculation's, and may not hold in real contacts. The 25 electron barriers that were calculated at 0.6 eV or less, with 1.5 eV or more for holes, were 0.5 eV too low on average. About a fifth of the library was added after this comparison: most of its magnets, ordered alloys and semimetals, every crystal of over 24 atoms, and those with Pr, Nd or a noble gas. Eleven electron barriers with those metals, seven of them Cr's, were then 0.77 eV off, or 0.43 without Cr on BN, which was 2.2 eV too low. Three more were stopped unfinished.", "properties": {"electron barrier": {"bar": "missed, with an error in a change of substrate of 0.63 eV, against a bar of 0.40 and 1.31 for predicting no change", "least_change_taken_as_resolved": "0.65 eV"}, "hole barrier": {"bar": "missed, with an error in a change of substrate of 0.80 eV, against a bar of 0.40 and 1.71 for predicting no change", "least_change_taken_as_resolved": "0.8 eV"}}, "failed": {"a barrier's change between two metals on one substrate": "an error of 0.44 eV, against a bar of 0.40 and 0.38 for predicting no change", "work of separation": "an error in a change of 1.04 J/m², against a bar of 0.45 and 0.54 for predicting no change"}}, "known_limit": "Against measurements of liquid metals on crystals with a gap, this method's works of separation did worse than predicting no change. They are those of ideal, clean faces, and can be many times the measured ones, above all on diamond, SiC and nitrides.", "warnings": ["Nothing tests how far the two crystals would react in time, or whether this interface could be grown. Other faces, endings or oxygen contents can give very different values."], "substrate": {"formula": "BN", "space_group": "P6_3/mmc", "lattice_lengths_A": [2.502, 2.502, 6.471], "face": "(0001)", "cells_in_the_ending": 1, "outer_planes_before_relaxing": "BN, BN at 3.2 Å", "on_the_relaxed_bare_face": "each element's outermost atom lies at a depth of 0.0 Å for B and 0.0 Å for N", "hse06_gap_eV": 5.52, "r2scan_rvv10_gap_without_spin_orbit_coupling_eV": 4.72, "spin_orbit_coupling_included": false, "bare_ionisation_energy_eV": 6.59, "bare_electron_affinity_eV": 1.07}, "film": {"formula": "Nb3Pt", "space_group": "Pm-3n", "lattice_lengths_A": [5.159, 5.159, 5.159], "face": "(111)", "cells_in_the_ending": 1, "outer_planes_before_relaxing": "Nb₃, Pt at 0.7 Å, Nb₃ at 1.5 Å, Pt at 2.2 Å", "on_the_relaxed_bare_face": "each element's outermost atom lies at a depth of 0.0 Å for Nb and 0.5 Å for Pt", "note": "The lattice lengths are the unstrained crystal's, and the bare levels the strained film's.", "bare_work_function_eV": 3.94}, "fit": "1 cell of Nb₃Pt(111) on 9 of BN(0001), with [1-10] along [11-20], in 48.8 Å² and 140 atoms; the film is strained by +2.9% and +2.9% in the plane and −3.5% along its normal", "values": {"electron_barrier_eV": 1.92, "hole_barrier_eV": 3.6, "work_of_separation_J_per_m2": 0.69, "shortest_distance_across_A": 2.37, "interface_dipole_eV": 0.95}, "standard_errors": {}, "definitions": {"electron_barrier_eV": "The substrate's conduction edge less the Fermi level.", "hole_barrier_eV": "The Fermi level less the substrate's valence edge.", "work_of_separation_J_per_m2": "The energy to part the interface into two relaxed slabs, with the film still strained.", "shortest_distance_across_A": "The shortest distance between an atom of the substrate and one of the film.", "interface_dipole_eV": "How far joining raises the film's levels against the substrate's, from where a common vacuum level puts them."}, "search": ["the learned potential PET-MAD, with D3's dispersion, relaxed 32 placings of 2 pairs of endings, and has a work of separation of 0.76 J/m² for this one", "BN ends, before relaxing and in one cell of its face, in BN, BN at 3.2 Å", "Nb₃Pt ends, before relaxing and in one cell of its face, in Nb₃, Pt at 0.7 Å, Nb₃ at 1.5 Å, Pt at 2.2 Å"], "other_endings": ["in the same DFT with Nb₃Pt ending in Pt, Nb₃ at 0.7 Å, Pt at 1.5 Å, Nb₃ at 2.2 Å, which ranks 0.08 J/m² behind: electron barrier 2.04 eV, hole barrier 3.48 eV, dipole +0.92 eV and work of separation 0.62 J/m², with a bare work function of 4.03 eV for Nb₃Pt and Nb–N nearest across (its joined cell's furthest atom, of B, moved 0.77 Å)"], "bonding": "shortest distance across 2.37 Å (Pt–B, the film's atom first); contacts within 1.17 times their covalent radii and 0.7 Å of both atoms' shortest: Pt–B 2.0 per nm² at 2.37 Å, Nb–N 12.3 per nm² at 2.47–2.52 Å, Nb–B 12.3 per nm² at 2.50–2.68 Å", "structure": {"cell_A": [[7.507, 0.0, 0.0], [-3.753, 6.501, 0.0], [0.0, 0.0, 43.2]], "symbols": "B N B N B N B N B N B N B N B N B N B N B N B N B N B N B N B N B N B N B N B N B N B N B N B N B N B N B N B N B N B N B N B N B N B N B N B N B N B N B N B N B N B N B N B N B N B N B N B N B N B N B N B N B N B N Pt Nb Nb Nb Pt Nb Nb Nb Pt Nb Nb Nb Pt Nb Nb Nb Pt Nb Nb Nb Pt Nb Nb Nb Pt Nb Nb Nb Pt Nb Nb Nb", "substrate_atoms": 108, "positions_from_the_learned_potential_A": [[0.02, 1.44, 7.02], [1.27, 0.72, 7.02], [1.24, 0.71, 10.34], [-0.01, 1.44, 10.34], [0.0, 1.44, 13.71], [1.25, 0.72, 13.71], [1.25, 0.72, 16.95], [0.0, 1.44, 16.95], [-0.0, 1.43, 20.29], [1.25, 0.71, 20.29], [1.23, 0.68, 23.41], [-0.01, 1.42, 23.45], [-1.23, 3.61, 7.02], [0.02, 2.89, 7.02], [-0.01, 2.88, 10.34], [-1.26, 3.6, 10.34], [-1.25, 3.61, 13.71], [0.0, 2.89, 13.71], [0.0, 2.89, 16.95], [-1.25, 3.61, 16.95], [-1.25, 3.6, 20.29], [-0.0, 2.88, 20.3], [-0.01, 2.84, 23.65], [-1.25, 3.58, 23.81], [-2.49, 5.78, 7.02], [-1.23, 5.06, 7.02], [-1.26, 5.05, 10.34], [-2.51, 5.77, 10.34], [-2.5, 5.78, 13.71], [-1.25, 5.06, 13.71], [-1.25, 5.06, 16.95], [-2.5, 5.78, 16.95], [-2.5, 5.76, 20.29], [-1.25, 5.04, 20.29], [-1.3, 5.01, 23.57], [-2.54, 5.74, 23.44], [2.52, 1.44, 7.02], [3.77, 0.72, 7.02], [3.74, 0.71, 10.34], [2.49, 1.44, 10.34], [2.5, 1.44, 13.71], [3.75, 0.72, 13.71], [3.75, 0.72, 16.95], [2.5, 1.44, 16.95], [2.5, 1.43, 20.29], [3.75, 0.71, 20.3], [3.72, 0.67, 23.66], [2.49, 1.39, 23.45], [1.27, 3.61, 7.02], [2.52, 2.89, 7.02], [2.49, 2.88, 10.34], [1.24, 3.6, 10.34], [1.25, 3.61, 13.71], [2.5, 2.89, 13.71], [2.5, 2.89, 16.95], [1.25, 3.61, 16.95], [1.25, 3.6, 20.29], [2.5, 2.87, 20.29], [2.5, 2.82, 23.56], [1.26, 3.55, 23.63], [0.02, 5.78, 7.02], [1.27, 5.06, 7.02], [1.24, 5.05, 10.34], [-0.01, 5.77, 10.34], [0.0, 5.78, 13.71], [1.25, 5.06, 13.71], [1.25, 5.06, 16.95], [0.0, 5.78, 16.95], [0.0, 5.76, 20.29], [1.25, 5.04, 20.3], [1.23, 5.01, 23.86], [-0.05, 5.72, 23.64], [5.02, 1.44, 7.02], [6.27, 0.72, 7.02], [6.25, 0.71, 10.34], [4.99, 1.44, 10.34], [5.0, 1.44, 13.71], [6.26, 0.72, 13.71], [6.26, 0.72, 16.95], [5.0, 1.44, 16.95], [5.01, 1.43, 20.29], [6.26, 0.71, 20.29], [6.25, 0.71, 23.57], [4.99, 1.38, 23.82], [3.77, 3.61, 7.02], [5.02, 2.89, 7.02], [5.0, 2.88, 10.34], [3.74, 3.6, 10.34], [3.75, 3.61, 13.71], [5.0, 2.89, 13.71], [5.0, 2.89, 16.95], [3.75, 3.61, 16.95], [3.75, 3.6, 20.29], [5.01, 2.88, 20.3], [4.99, 2.85, 24.17], [3.71, 3.58, 23.81], [2.52, 5.78, 7.02], [3.77, 5.06, 7.02], [3.74, 5.05, 10.34], [2.49, 5.77, 10.34], [2.5, 5.78, 13.71], [3.75, 5.06, 13.71], [3.75, 5.06, 16.95], [2.5, 5.78, 16.95], [2.5, 5.76, 20.29], [3.75, 5.04, 20.29], [3.73, 5.03, 23.65], [2.48, 5.77, 23.63], [1.22, 5.01, 36.18], [0.14, 2.22, 35.67], [4.21, 5.47, 35.67], [3.1, 0.87, 35.67], [4.98, 2.85, 35.03], [2.11, 3.3, 34.4], [6.04, 0.14, 34.41], [-0.7, 5.12, 34.4], [1.23, 0.69, 33.54], [4.01, 4.47, 32.97], [4.07, 1.19, 32.97], [-0.63, 2.89, 32.97], [1.23, 5.02, 32.26], [-1.57, 5.55, 31.5], [2.17, 2.32, 31.5], [6.85, 0.68, 31.5], [4.98, 2.85, 30.81], [4.03, 0.16, 30.06], [0.29, 3.37, 30.07], [3.13, 5.03, 30.07], [1.23, 0.68, 29.38], [5.95, 1.2, 28.63], [-1.58, 4.49, 28.64], [3.08, 2.84, 28.63], [1.23, 5.01, 28.01], [0.34, 2.28, 27.21], [4.05, 5.61, 27.22], [3.06, 0.66, 27.21], [4.98, 2.85, 26.58], [2.38, 3.64, 25.87], [5.61, 0.2, 25.87], [-0.53, 4.72, 25.87]], "relaxed_positions_A": [[0.02, 1.44, 7.02], [1.27, 0.72, 7.02], [1.24, 0.71, 10.34], [-0.01, 1.44, 10.34], [0.0, 1.44, 13.71], [1.25, 0.72, 13.71], [1.25, 0.72, 16.95], [0.0, 1.44, 16.95], [-0.0, 1.43, 20.27], [1.25, 0.71, 20.25], [1.23, 0.68, 23.38], [-0.01, 1.42, 23.4], [-1.23, 3.61, 7.02], [0.02, 2.89, 7.02], [-0.01, 2.88, 10.34], [-1.26, 3.6, 10.34], [-1.25, 3.61, 13.71], [0.0, 2.89, 13.71], [0.0, 2.89, 16.95], [-1.25, 3.61, 16.95], [-1.25, 3.6, 20.27], [-0.0, 2.87, 20.27], [-0.01, 2.85, 23.6], [-1.25, 3.59, 23.77], [-2.49, 5.78, 7.02], [-1.23, 5.06, 7.02], [-1.26, 5.05, 10.34], [-2.51, 5.77, 10.34], [-2.5, 5.78, 13.71], [-1.25, 5.06, 13.71], [-1.25, 5.06, 16.95], [-2.5, 5.78, 16.95], [-2.51, 5.76, 20.26], [-1.25, 5.04, 20.27], [-1.3, 5.01, 23.48], [-2.54, 5.74, 23.4], [2.52, 1.44, 7.02], [3.77, 0.72, 7.02], [3.74, 0.71, 10.34], [2.49, 1.44, 10.34], [2.5, 1.44, 13.71], [3.75, 0.72, 13.71], [3.75, 0.72, 16.95], [2.5, 1.44, 16.95], [2.5, 1.43, 20.27], [3.75, 0.71, 20.27], [3.73, 0.68, 23.6], [2.5, 1.39, 23.4], [1.27, 3.61, 7.02], [2.52, 2.89, 7.02], [2.49, 2.88, 10.34], [1.24, 3.6, 10.34], [1.25, 3.61, 13.71], [2.5, 2.89, 13.71], [2.5, 2.89, 16.95], [1.25, 3.61, 16.95], [1.25, 3.6, 20.27], [2.5, 2.87, 20.27], [2.51, 2.83, 23.48], [1.26, 3.56, 23.58], [0.02, 5.78, 7.02], [1.27, 5.06, 7.02], [1.24, 5.05, 10.34], [-0.01, 5.77, 10.34], [0.0, 5.78, 13.71], [1.25, 5.06, 13.71], [1.25, 5.06, 16.95], [0.0, 5.78, 16.95], [-0.0, 5.76, 20.27], [1.25, 5.04, 20.27], [1.23, 5.02, 23.84], [-0.05, 5.72, 23.57], [5.02, 1.44, 7.02], [6.27, 0.72, 7.02], [6.25, 0.71, 10.34], [4.99, 1.44, 10.34], [5.0, 1.44, 13.71], [6.26, 0.72, 13.71], [6.26, 0.72, 16.95], [5.0, 1.44, 16.95], [5.0, 1.43, 20.27], [6.25, 0.71, 20.27], [6.24, 0.71, 23.48], [4.99, 1.38, 23.77], [3.77, 3.61, 7.02], [5.02, 2.89, 7.02], [5.0, 2.88, 10.34], [3.74, 3.6, 10.34], [3.75, 3.61, 13.71], [5.0, 2.89, 13.71], [5.0, 2.89, 16.95], [3.75, 3.61, 16.95], [3.75, 3.6, 20.27], [5.0, 2.87, 20.28], [4.99, 2.85, 24.2], [3.71, 3.58, 23.77], [2.52, 5.78, 7.02], [3.77, 5.06, 7.02], [3.74, 5.05, 10.34], [2.49, 5.77, 10.34], [2.5, 5.78, 13.71], [3.75, 5.06, 13.71], [3.75, 5.06, 16.95], [2.5, 5.78, 16.95], [2.5, 5.76, 20.27], [3.75, 5.04, 20.27], [3.73, 5.02, 23.6], [2.48, 5.77, 23.58], [1.23, 5.01, 36.2], [0.14, 2.22, 35.68], [4.21, 5.47, 35.69], [3.11, 0.87, 35.68], [4.99, 2.85, 35.04], [2.11, 3.3, 34.42], [6.04, 0.14, 34.42], [-0.7, 5.12, 34.42], [1.24, 0.69, 33.55], [4.01, 4.48, 32.98], [4.08, 1.19, 32.98], [-0.63, 2.89, 32.98], [1.23, 5.02, 32.27], [-1.57, 5.55, 31.51], [2.17, 2.32, 31.52], [6.85, 0.68, 31.52], [4.99, 2.85, 30.83], [4.03, 0.17, 30.06], [0.28, 3.36, 30.07], [3.15, 5.02, 30.06], [1.23, 0.69, 29.38], [5.96, 1.21, 28.63], [-1.59, 4.51, 28.64], [3.09, 2.83, 28.64], [1.23, 5.02, 28.0], [0.39, 2.35, 27.21], [3.98, 5.63, 27.21], [3.09, 0.59, 27.21], [4.99, 2.85, 26.57], [2.35, 3.64, 25.84], [5.62, 0.17, 25.84], [-0.52, 4.74, 25.84]], "largest_force_eV_per_A": 0.061}, "run_times": ["structure search with the learned potential PET-MAD and D3 (140 atoms): 451 s on 16 vCPUs (AMD EPYC).", "r²SCAN+rVV10 potentials and edges of a bulk crystal in our DFT code (4 atoms): 3 s on 16 vCPUs (AMD EPYC).", "HSE06 band edges of a bulk crystal in our DFT code (4 atoms): 4 s on 16 vCPUs (AMD EPYC).", "r²SCAN+rVV10 relaxation of a slab in our DFT code, 5 runs (32 to 140 atoms): 54 to 433 s each on 16 vCPUs (AMD EPYC).", "r²SCAN+rVV10 single point of a slab in our DFT code, 5 runs (32 to 140 atoms): 55 to 310 s each on 16 vCPUs (AMD EPYC)."]}